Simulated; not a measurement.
{"formula": "Ca5Ag", "space_group": "Pnma", "property": "orbital make-up of the electronic states", "method": {"name": "r²SCAN, with Löwdin's projections of the states", "program": "our DFT code", "known_error": "In our tests on 61 crystals, our DFT code and VASP agreed within 0.05 eV on a centre and 1 point on a share nine times in ten, but another choice of orbitals often changes a share by 10 to 60% of itself, and typically moves a centre by 0.1 eV, or by 0.3 for an early metal's d and 0.7 for a metal's p."}, "notes": ["Our DFT code projects the states on free atoms' orbitals, made orthogonal by Löwdin's method, and our own script averages over energy, so counts and shares are approximate.", "A shell's centre is the mean energy of the middle 80% of its filled states, over all its element's atoms, and its marks are the means around their 10% and 90% points. Its count includes its share of the bonds, so a formally empty shell has one too.", "Energies are from the Fermi level, and states are counted down to −12 eV. A shell may have gaps between its marks, so its centre is a mean and needn't be a level. Weight in a distant band can pull a mark far out, and the centre too.", "Densities of states are of both spins, and are converged to about 5%, except beside narrow peaks and in dips. Those at the Fermi level are averaged over about 0.1 eV, so beside a steep edge they take in its tail.", "The rest of the states lies in shells that aren't named, such as most elements' outer s, or in no orbital, as between the atoms. Most metals' empty p shells aren't projected on, so their neighbours' counts and shares take in part of that weight.", "The empty d shell of Ca is projected on for the shares, and not for the counts.", "The d shell of Ca is wide enough to take in part of the neighbours' states, so its weight at the Fermi level can be too high."], "caution": "The crystal's structure or ground state is in some doubt; see the notes after the results.", "values": {"filled_shells": {"Ag 4d": {"electrons_per_atom": 9.9, "centre_eV": -5.18, "lower_mark_eV": -5.3, "upper_mark_eV": -5.1}}, "states_at_the_fermi_level_per_eV_per_atom": 0.99, "mean_states_per_eV_per_atom_in_ranges_from_the_fermi_level": {"−1.5 to 0 eV": 0.63, "−0.3 to 0 eV": 0.82, "0 to 0.3 eV": 1.11, "0 to 1.5 eV": 1.24}, "shares_at_the_fermi_level_percent": {"Ca 3d": 62, "the rest": 38}, "states_at_the_fermi_level_per_eV_per_atom_of_its_element": {"Ca 3d": 0.73, "Ag 4d": 0.023}}, "structure": {"cell": {"a": 7.859, "b": 16.605, "c": 6.917}, "sites": [["Ca", "4c", 0.1041, 0.25, 0.1443], ["Ca", "8d", 0.041, 0.6379, 0.3358], ["Ca", "8d", 0.182, 0.5588, 0.8455], ["Ag", "4c", 0.2581, 0.25, 0.5505]], "relaxed_in": "r²SCAN", "starting_structure": "a guess, made by putting other elements into another crystal's structure, and relaxing or resizing it with learned potentials"}, "ground_state": {"method": "r²SCAN", "program": "our DFT code", "energy_above_hull_meV_per_atom": 5, "magnetic_order": "none"}, "notes_on_the_results": {"notes": ["Within 1.5 eV of the Fermi level the density of states, per eV and atom and averaged over about 0.1 eV, is highest (1.48) at +0.50 eV. Within 1.5 eV of the Fermi level it is lowest (0.51) at −1.05 eV.", "The remaining notes are on the crystal's structure and ground state.", "Learned potentials relaxed some other structures of this formula and put them higher, and DFT didn't calculate them, so one may still be lower."]}, "run_times": {"this_property": ["Our DFT code, r²SCAN single point with density of states, 2 runs (24 atoms, 75 k-points, 360-point k-mesh for the density of states): 78 to 82 s each on 16 vCPUs (AMD EPYC).", "Of these, the runs added for the analysis of the shells (methods run: r²SCAN) used 22 vCPU-minutes.", "Of these, the runs added for the analysis of the Fermi level (methods run: r²SCAN) used 21 vCPU-minutes.", "A calculation may also rest on runs that weren't added for it."]}}